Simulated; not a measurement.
{"property": "nucleation of a metal on a surface: a small cluster", "metal": "Pt", "atoms": 2, "substrate": "Si(100)-(2×1), with one H on each dimer atom", "series": ["Pt clusters on Si(100)-(2×1), with one H on each dimer atom, by the number of atoms", "Clusters of 2 atoms on Si(100)-(2×1), with one H on each dimer atom, by the metal", "Clusters of 2 Pt atoms, by the substrate"], "slab": "The slab was cut from the bulk crystal, with 7 atomic layers and an H-capped back. The lowest 2 layers and their H are held. Its cell has 80 atoms. This is the flat monohydride, whereas a wafer that was last cleaned in HF is rougher and richer in H.", "method": "Plane-wave PAW DFT, with a dipole correction, a 2×2 k-mesh shifted off Γ and 0.03 eV of Gaussian smearing, from which the energies are extrapolated to none. r²SCAN+rVV10 (cutoff 570 eV) chose the structures. PBEsol (510 eV) and rev-vdW-DF2 (510 eV) relaxed those again wherever they give a value, with no wider search. All are on r²SCAN+rVV10's lattice. HSE06+D3(BJ) (510 eV) gives single points on r²SCAN+rVV10's structures. In the DFT code each final energy had a search for lower electronic states with collinear spins, which doesn't try every magnetic order. There is no spin–orbit, zero-point or thermal term, and no vibrations were calculated. The free atom is in each method's lowest state, which needn't be the real atom's.", "search": "The learned potentials PET-MAD-S v1.6.0 and PET-OMat-S v1.0.0 (with D3) and a third one relaxed 486 random, grown and altered starts, some of them as deep as the lone adatom, and any that split or came within 4.3 Å of its periodic image was dropped. r²SCAN+rVV10 at 450 eV on a 1×1 k-mesh shifted off Γ began to relax 13 of their low structures, and went on with 4, of which 3 had the full settings. A potential also chose some of the relaxations' steps, but every structure here ends on DFT's own forces (at most 0.06 eV/Å, or 0.08 in the other relaxed methods). The lone adatom was relaxed from a structure that another search had found.", "definitions": "On the learned potentials most of this metal's clusters break bonds of this surface, so flat and heaped ones aren't compared. The energies are of the lowest structure that was met by relaxing clusters onto the surface, and include any reaction, so the binding against free atoms is only a lower bound. A positive binding is a gain.", "known_errors": "This method missed our own marks against measurements. In r²SCAN+rVV10, dimers' binding on metals had a median error of 47% (0.09 eV; always guessing the measured median gives 34%), too strong in 6 of 14, with the right sign in 10 of 11 changes over 0.1 eV. Lone atoms' binding, nearly all on metals, had a median error of 26% (0.53 eV; always guessing the measured median gives 15%), too strong in 21 of 26, with the right sign in 48 of 62 changes over 0.1 eV. Whether the flat cluster of six is the lower gave the observed wetting in 50 of 59 pairs, and wrongly said 'wets' in 9 and 'does not wet' in 0, while guessing that metals alone are wetted gets 50. No nitride, silica or passivated face was among these. A search of twice the effort from another seed, on 5 random pairs of this sort, ended over 0.1 eV lower for 3 of 10 structures and as much higher for 1 (by at most 0.6 eV, or 4% of that one's binding against free atoms).", "doubts": ["Some of these results are doubtful; see the notes after them."], "energies_eV": {"binding per atom, against lone adatoms": {"r²SCAN+rVV10": 0.07, "PBEsol": 0.09, "HSE06+D3(BJ)": 0.11}, "energy per atom over the bulk metal": {"r²SCAN+rVV10": 0.64, "PBEsol": 0.37}, "binding per atom, against free atoms": {"r²SCAN+rVV10": 5.47, "PBEsol": 6.04, "HSE06+D3(BJ)": 5.29}}, "agreement_on_the_sign": {"binding per atom, against lone adatoms": "all 3 methods agree"}, "structures_in_r²SCAN+rVV10": {"surface_cell_ang": [[10.87, 0.0], [0.0, 10.87]], "lowest": {"shape": "a line", "distances_between_neighbours_ang": [2.92], "each_atom's_nearest_in_the_slab_ang": ["Si 2.44, Si 2.45, Si 2.48, Si 2.50, Si 2.51, Si 2.54", "Si 2.37, Si 2.37, Si 2.40, Si 2.45, Si 2.60"], "heights_over_the_clean_slab's_highest_atom_but_H_ang": [-1.67, -3.01], "slab_bonds_parted": {"Si–Si": 1}, "largest_move_of_a_slab_atom_but_H_ang": 0.75, "bader_charge_e": -2.29, "atoms'_Hirshfeld_moments_muB": [0.0, 0.0], "moment_of_the_cell_muB": 0.0, "highest_filled_and_lowest_empty_level_on_the_mesh_from_the_vacuum_eV": [-4.76, -3.61], "binding_within_the_cluster_lifted_off_and_frozen_eV": 2.03, "binding_of_that_frozen_cluster_to_the_slab_eV": 8.91, "distance_to_its_periodic_image_ang": 8.6, "atoms_from_its_middle_ang": ["Pt -1.20 0.50 0.67", "Pt 1.20 -0.50 -0.67"], "nearest_slab_atoms_ang": ["Si -0.95 -0.35 -1.67", "Si 0.97 1.61 0.41", "Si 2.15 -0.17 1.51", "Si -0.84 2.83 1.27", "Si 3.40 -1.51 -0.33", "Si -3.55 -0.14 1.10", "Si -2.15 -1.68 -0.14", "Si -2.62 1.68 2.40", "Si 0.66 -1.56 -2.98", "Si 2.04 -2.94 -1.63", "Si 2.02 2.57 -1.49"]}}, "states_in_HSE06+D3(BJ)": {"lowest": {"moment_of_the_cell_muB": 0.0, "highest_filled_and_lowest_empty_level_on_the_mesh_from_the_vacuum_eV": [-4.91, -3.42]}, "clean slab": {"band_edges_from_the_vacuum_on_a_2x2_mesh_through_Gamma_eV": [-5.43, -3.59]}}, "lone_adatom": {"binding_against_the_free_atom_eV": {"r²SCAN+rVV10": 5.4, "PBEsol": 5.96, "rev-vdW-DF2": 5.11, "HSE06+D3(BJ)": 5.18}, "in_r²SCAN+rVV10": {"each_atom's_nearest_in_the_slab_ang": ["Si 2.36, Si 2.36, Si 2.38, Si 2.47, Si 2.47, Si 2.65"], "heights_over_the_clean_slab's_highest_atom_but_H_ang": [-1.4], "largest_move_of_a_slab_atom_but_H_ang": 0.17, "atoms'_Hirshfeld_moments_muB": [0.0], "moment_of_the_cell_muB": 0.0, "highest_filled_and_lowest_empty_level_on_the_mesh_from_the_vacuum_eV": [-4.87, -3.63]}}, "free_atom's_unpaired_electrons": {"r²SCAN+rVV10": 2.0, "PBEsol": 2.0, "rev-vdW-DF2": 2.0, "HSE06+D3(BJ)": 2.0}, "bulk_metal_cohesive_energy_eV": {"r²SCAN+rVV10": 6.11, "PBEsol": 6.41, "rev-vdW-DF2": 5.9}, "clean_slab_in_r²SCAN+rVV10": {"band_edges_from_the_vacuum_on_a_2x2_mesh_through_Gamma_eV": [-5.19, -3.77]}, "notes_on_the_results": {"doubts": ["The lone adatom lies 1.4 Å below the slab's highest atom but H, and so in the surface or a hollow of it.", "An atom of the lowest cluster lies 3.0 Å below the slab's highest atom but H, and so in the surface or a hollow of it.", "The cluster that the energies use lies wholly beneath the slab's top layer, so they say nothing of how the metal binds to this surface or wets it.", "No energy in rev-vdW-DF2 is given that would use r²SCAN+rVV10's lowest cluster of 2. ", "On the learned potentials, bonds of the slab parted under 100% of the clusters of four that were let down on it. Such structures are many, so a lower one may well have been missed, for the lone adatom too.", "The program questioned the state or energy of the free atom in PBEsol (fractionally_occupied_shell) and the free atom in rev-vdW-DF2 (fractionally_occupied_shell)."]}, "run_times": ["relaxations with a learned potential, and not DFT, 3 runs (81 to 82 atoms): 6 to 20 s each on one shared H100.", "search for a cluster's structures on the learned potential PET-MAD-S v1.6.0, 2 runs (81 to 82 atoms): 293 to 585 s each on 8 vCPUs (AMD EPYC, Intel Xeon).", "search for a cluster's structures on the learned potential PET-OMat-S v1.0.0, 2 runs (81 to 82 atoms): 193 to 380 s each on 8 vCPUs (AMD EPYC, Intel Xeon).", "r²SCAN+rVV10 points of a first look at a cluster, in the DFT code, 11 runs (81 to 82 atoms): 89 to 179 s each on 8 vCPUs (AMD EPYC, AMD EPYC 9755, Intel Xeon).", "r²SCAN+rVV10 points of a first look at a cluster (first steps chosen on PET-MAD-S v1.6.0, corrected to them), in the DFT code, 3 runs (81 to 82 atoms): 145 to 207 s each on 8 vCPUs (AMD EPYC, AMD EPYC 9755, Intel Xeon).", "r²SCAN+rVV10 points of a first look at a cluster (first steps chosen on PET-OMat-S v1.0.0, corrected to them), in the DFT code, 2 runs (81 to 82 atoms): 255 to 279 s each on 8 vCPUs (Intel Xeon).", "r²SCAN+rVV10 points that relax a cluster (first steps chosen on PET-OMat-S v1.0.0, corrected to them), in the DFT code (82 atoms): 22 s on 8 vCPUs (AMD EPYC 9755).", "r²SCAN+rVV10 points that relax a cluster (first steps chosen on PET-MAD-S v1.6.0, corrected to them), in the DFT code, 2 runs (81 to 82 atoms): 40 to 114 s each on 8 vCPUs (AMD EPYC 9755, Intel Xeon).", "r²SCAN+rVV10 points that relax a cluster, with the search for lower states (first steps chosen on PET-OMat-S v1.0.0, corrected to them), in the DFT code, 2 runs (81 to 82 atoms): 169 to 271 s each on 16 vCPUs (AMD EPYC, Intel Xeon).", "r²SCAN+rVV10 points that relax a cluster, with the search for lower states (first steps chosen on PET-MAD-S v1.6.0, corrected to them), in the DFT code (82 atoms): 192 s on 16 vCPUs (AMD EPYC).", "search for a cluster's structures at the lone adatom's depth, on the learned potential PET-MAD-S v1.6.0, 2 runs (82 atoms): 64 to 98 s each on 16 vCPUs (Intel Xeon).", "search for a cluster's structures at the lone adatom's depth, on the learned potential PET-OMat-S v1.0.0, 2 runs (82 atoms): 83 to 84 s each on 16 vCPUs (Intel Xeon).", "r²SCAN+rVV10 points of a first look at a cluster (first steps chosen on PET-MAD-S v1.6.0, corrected to them), in the DFT code, 2 runs (82 atoms): 27 to 33 s each on one H100.", "r²SCAN+rVV10 points of a first look at a cluster (first steps chosen on PET-OMat-S v1.0.0, corrected to them), in the DFT code, 3 runs (82 atoms): 15 to 18 s each on one H100.", "r²SCAN+rVV10 points that relax a cluster (first steps chosen on PET-MAD-S v1.6.0, corrected to them), in the DFT code (82 atoms): 19 s on one H100.", "r²SCAN+rVV10 points that relax a cluster, with the search for lower states (first steps chosen on PET-MAD-S v1.6.0, corrected to them), in the DFT code (82 atoms): 25 s on one H100.", "PBEsol points that relax a cluster, with the search for lower states (first steps chosen on PET-MAD-S v1.6.0, corrected to them), in the DFT code (82 atoms): 20 s on one H100.", "rev-vdW-DF2 points that relax a cluster, with the search for lower states (first steps chosen on PET-MAD-S v1.6.0, corrected to them), in the DFT code (82 atoms): 24 s on one H100.", "HSE06+D3(BJ) single point of a cluster on its slab, with the search for lower states, in the DFT code, 2 runs (81 to 82 atoms): 36 to 47 s each on one H100.", "r²SCAN+rVV10 single points of a cluster lifted off its slab, with the search for lower states, in the DFT code (2 atoms): 16 s on one H100.", "r²SCAN+rVV10 relaxation of a clean slab (80 atoms): 55 s on 16 vCPUs (AMD EPYC).", "test of whether clusters break a slab's bonds, on the learned potential PET-MAD-S v1.6.0 (84 atoms): 291 s on 4 vCPUs (AMD EPYC).", "test of whether clusters break a slab's bonds, on the learned potential PET-OMat-S v1.0.0 (84 atoms): 181 s on 4 vCPUs (AMD EPYC).", "drawing of a cluster's random starts, 5 runs (81 to 83 atoms): 1 to 2 s each on 4 vCPUs (AMD EPYC).", "r²SCAN+rVV10 points that relax a cluster, in the DFT code, 2 runs (81 atoms): 50 to 59 s each on 8 vCPUs (AMD EPYC, Intel Xeon).", "r²SCAN+rVV10 points that relax a cluster, with the search for lower states, in the DFT code (81 atoms): 155 s on 16 vCPUs (AMD EPYC).", "PBEsol relaxation of a clean slab, 2 runs (80 atoms): 13 to 35 s each on 16 vCPUs (AMD EPYC).", "PBEsol points that relax a cluster, with the search for lower states (first steps chosen on PET-OMat-S v1.0.0, corrected to them), in the DFT code (81 atoms): 152 s on 16 vCPUs (Intel Xeon).", "rev-vdW-DF2 relaxation of a clean slab, 2 runs (80 atoms): 22 to 52 s each on 16 vCPUs (AMD EPYC).", "rev-vdW-DF2 points that relax a cluster, with the search for lower states (first steps chosen on PET-OMat-S v1.0.0, corrected to them), in the DFT code (81 atoms): 60 s on 16 vCPUs (AMD EPYC).", "HSE06+D3(BJ) single point of a cluster on its slab, with the search for lower states, in the DFT code (81 atoms): 946 s on 32 vCPUs (AMD EPYC 9755).", "r²SCAN+rVV10 points that relax a cluster, with the search for lower states, in the DFT code (81 atoms): 14 s on one H100.", "PBEsol points that relax a cluster, with the search for lower states, in the DFT code (81 atoms): 14 s on one H100.", "rev-vdW-DF2 points that relax a cluster, with the search for lower states, in the DFT code (81 atoms): 22 s on one H100.", "r²SCAN+rVV10 single point of a clean slab, with the search for lower states, in the DFT code (80 atoms): 89 s on 16 vCPUs (Intel Xeon).", "r²SCAN+rVV10 states of a free atom in the DFT code (1 atoms): 323 s on 8 vCPUs (AMD EPYC).", "r²SCAN+rVV10 relaxation of a bulk metal in the DFT code (1 atoms): 10 s on 8 vCPUs (AMD EPYC).", "r²SCAN+rVV10 single point of a clean slab, for its band edges, in the DFT code (80 atoms): 10 s on one H200.", "PBEsol single point of a clean slab, with the search for lower states, in the DFT code (80 atoms): 42 s on 16 vCPUs (AMD EPYC).", "PBEsol states of a free atom in the DFT code (1 atoms): 22 s on 8 vCPUs (AMD EPYC).", "PBEsol relaxation of a bulk metal in the DFT code (1 atoms): 7 s on 8 vCPUs (AMD EPYC).", "rev-vdW-DF2 single point of a clean slab, with the search for lower states, in the DFT code (80 atoms): 49 s on 16 vCPUs (AMD EPYC).", "rev-vdW-DF2 states of a free atom in the DFT code (1 atoms): 52 s on 8 vCPUs (AMD EPYC).", "rev-vdW-DF2 relaxation of a bulk metal in the DFT code (1 atoms): 14 s on 8 vCPUs (AMD EPYC).", "HSE06+D3(BJ) single point of a clean slab, with the search for lower states, in the DFT code (80 atoms): 26 s on one H200.", "HSE06+D3(BJ) states of a free atom in the DFT code (1 atoms): 70 s on 8 vCPUs (AMD EPYC).", "HSE06+D3(BJ) single point of a clean slab, for its band edges, in the DFT code (80 atoms): 11 s on one H100."]}